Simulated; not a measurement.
{"formula": "RaMn2As2", "space_group": "I4/mmm", "property": "altermagnetism and spin splitting", "method": {"name": "r²SCAN+rVV10", "program": "dft", "known_error": "Its classing of a given order agreed with a second analysis for all 137 antiferromagnets in our tests, so it is as sure as the calculated order and structure."}, "notes": ["In the calculated order, spins are opposed in all of the Mn–Mn pairs at 2.96 Å and in none at 4.18 Å. The real crystal's pattern can be another.", "The values leave out spin–orbit coupling.", "The remaining notes are on the crystal's structure and ground state.", "Nearly all the compounds of Ra from which the hull is built are copies of like elements' compounds, so a missing competing phase is likelier than usual.", "Without a U, the gap in r²SCAN+rVV10 of a compound with moments on an open d shell can be several times too narrow.", "r²SCAN+rVV10 can choose the wrong magnetic order, or give one to a crystal that really has none."], "structure": {"cell": {"a": 4.182, "c": 13.655}, "sites": [["Ra", "2a", 0, 0, 0], ["Mn", "4d", 0, 0.5, 0.25], ["As", "4e", 0, 0, 0.3568]], "relaxed_in": "r²SCAN+rVV10", "starting_structure": "a guess, made by putting other elements into another crystal's structure, with its cell estimated from like compounds, by learned potentials and a fit to DFT's volumes"}, "values": {"is_altermagnet": false, "largest_spin_moment_within_a_sphere_μB": 3.94}, "ground_state": {"method": "r²SCAN+rVV10", "program": "dft", "energy_above_hull_meV_per_atom": 0, "magnetic_order": "antiferromagnetic"}, "notes_on_the_results": {"notes": ["It isn't an altermagnet, since an inversion takes one spin's atoms to the other's, which makes the two spins' bands the same at every k-point. None of the orders that were searched is one."]}}